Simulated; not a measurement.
{"material": "P6₃/mmc NbSe₂(0001) on C2/c Ta₂O₅(111)", "family": "metals on semiconductors and insulators", "design": {"substrate": "Ta2O5", "film": "NbSe2", "fit": 1}, "method": "One abrupt interface between two stoichiometric slabs in vacuum, at 0 K, with the film strained to the substrate. Indices are on the axes of each space group's standard setting. Each crystal was relaxed beforehand in r²SCAN+rVV10 in VASP. The learned potential PET-MAD ranked its faces and endings, and with D3 chose the arrangement, and but for magnetic metals and some other magnets set the film's thinning and inner displacements and each slab's far face, which DFT holds as they are. r²SCAN+rVV10 in our DFT code (PAW, 480 eV, dipole correction) relaxed up to 6 Å on each side of the interface, and the same atoms of each slab alone, for up to three pairs of endings. The values are those of the pair with the highest work of separation less the cost of its two cuts, which is the potential's less what the bare slabs gain in DFT. Band edges are those of the unstrained bulk crystals in HSE06, plus any spin–orbit shift from r²SCAN in VASP, lined up by the atoms' potentials in each slab's middle, and followed to the interface along any field there.", "check_against_measurements": {"summary": "The barriers were compared with published measurements on 249 pairs, whatever face was measured and with a pair's two barriers related by its measured gap, and were 0.45 eV off for electrons and 0.53 for holes (root mean square), with the largest misses on wide gaps. Their differences between two substrates under one metal beat predicting none, though for electrons only narrowly without the gaps of over 5 eV, but those between two metals on one substrate didn't: they were 0.44 eV off against 0.38, though 70% of those measured at 0.2 eV or more had the right sign. The works were compared with those of 62 pairs, mostly from liquid drops on ceramics or glass and then raised by 28% (the median by which the solid metals' calculated surface energies exceed their liquids' measured surface tensions), and were 0.76 J/m² too high on average, most of all on nitrides, SiC and diamond, and their differences were worse than predicting none (1.04 against 0.54 J/m²). The dipole is unchecked. Where two metals' barriers were calculated to differ by 0.65 eV or more, the measured difference was typically a third of that, so a ranking of metals is the calculation's, and may not hold in real contacts. The 25 electron barriers that were calculated at 0.6 eV or less, with 1.5 eV or more for holes, were 0.5 eV too low on average. About a fifth of the library was added after this comparison: most of its magnets, ordered alloys and semimetals, every crystal of over 24 atoms, and those with Pr, Nd or a noble gas. Eleven electron barriers with those metals, seven of them Cr's, were then 0.77 eV off, or 0.43 without Cr on BN, which was 2.2 eV too low. Three more were stopped unfinished.", "properties": {"electron barrier": {"bar": "missed, with an error in a change of substrate of 0.63 eV, against a bar of 0.40 and 1.31 for predicting no change", "least_change_taken_as_resolved": "0.65 eV"}, "hole barrier": {"bar": "missed, with an error in a change of substrate of 0.80 eV, against a bar of 0.40 and 1.71 for predicting no change", "least_change_taken_as_resolved": "0.8 eV"}}, "failed": {"a barrier's change between two metals on one substrate": "an error of 0.44 eV, against a bar of 0.40 and 0.38 for predicting no change", "work of separation": "an error in a change of 1.04 J/m², against a bar of 0.45 and 0.54 for predicting no change"}}, "known_limit": "Against measurements of liquid metals on crystals with a gap, this method's works of separation did worse than predicting no change. They are those of ideal, clean faces, and can be many times the measured ones, above all on diamond, SiC and nitrides. Our DFT code often warns that a k-mesh, which is shifted off Γ, lacks the crystal's symmetry. For 107 bulk crystals with that warning, the HSE06 gaps were within 0.1 eV of VASP's. Its effect on the slabs is untested.", "warnings": ["This is the B form of Ta₂O₅, which is made under pressure, and not the form of usual films.", "Nothing tests how far the two crystals would react in time, or whether this interface could be grown. Other faces, endings or oxygen contents can give very different values."], "substrate": {"formula": "Ta2O5", "space_group": "C2/c", "lattice_lengths_A": [12.798, 4.838, 5.511], "face": "(111)", "cells_in_the_ending": 1, "outer_planes_before_relaxing": "O₂, Ta₂O₂ at 0.8 Å, O₂ at 1.3 Å, Ta₂O₂ at 1.9 Å", "on_the_relaxed_bare_face": "each element's outermost atom lies at a depth of 0.0 Å for O and 0.8 Å for Ta", "hse06_gap_eV": 4.69, "r2scan_rvv10_gap_without_spin_orbit_coupling_eV": 3.68, "spin_orbit_coupling_included": true, "bare_ionisation_energy_eV": 8.28, "bare_electron_affinity_eV": 3.59}, "film": {"formula": "NbSe2", "space_group": "P6_3/mmc", "lattice_lengths_A": [3.467, 3.467, 12.687], "face": "(0001)", "cells_in_the_ending": 1, "outer_planes_before_relaxing": "Se, Nb at 1.7 Å", "on_the_relaxed_bare_face": "each element's outermost atom lies at a depth of 0.0 Å for Se and 1.7 Å for Nb", "note": "The lattice lengths are the unstrained crystal's, and the bare levels the strained film's.", "bare_work_function_eV": 5.72}, "fit": "10 cells of NbSe₂(0001) on 2 of Ta₂O₅(111), with [11-20] along [1-10], in 100.2 Å² and 228 atoms; the film is strained by +1.0% and −4.7% in the plane and +1.4% along its normal", "values": {"electron_barrier_eV": 2.36, "hole_barrier_eV": 2.33, "work_of_separation_J_per_m2": 0.39, "shortest_distance_across_A": 2.92, "interface_dipole_eV": -0.23}, "standard_errors": {}, "definitions": {"electron_barrier_eV": "The substrate's conduction edge less the Fermi level.", "hole_barrier_eV": "The Fermi level less the substrate's valence edge.", "work_of_separation_J_per_m2": "The energy to part the interface into two relaxed slabs, with the film still strained.", "shortest_distance_across_A": "The shortest distance between an atom of the substrate and one of the film.", "interface_dipole_eV": "How far joining raises the film's levels against the substrate's, from where a common vacuum level puts them."}, "search": ["the learned potential PET-MAD, with D3's dispersion, relaxed 32 placings, and has a work of separation of 0.42 J/m² for this one", "Ta₂O₅ ends, before relaxing and in one cell of its face, in O₂, Ta₂O₂ at 0.8 Å, O₂ at 1.3 Å, Ta₂O₂ at 1.9 Å", "NbSe₂ ends, before relaxing and in one cell of its face, in Se, Nb at 1.7 Å"], "other_endings": [], "bonding": "shortest distance across 2.92 Å (Se–O, the film's atom first); contacts within 1.17 times their covalent radii and 0.7 Å of both atoms' shortest: Se–Ta 1.0 per nm² at 3.13 Å", "structure": {"cell_A": [[6.841, 0.0, 0.0], [-0.868, 14.64, 0.0], [0.0, 0.0, 44.8]], "symbols": "O O O Ta O Ta O O Ta O Ta O O O O O O Ta O Ta O O Ta O Ta O O O O O O Ta O Ta O O Ta O Ta O O O O O O Ta O Ta O O Ta O Ta O O O O O O Ta O Ta O O Ta O Ta O O O O O O Ta O Ta O O Ta O Ta O O O O O O Ta O Ta O O Ta O Ta O O O O O O Ta O Ta O O Ta O Ta O O O O O O Ta O Ta O O Ta O Ta O O O O O O Ta O Ta O O Ta O Ta O O O O O O Ta O Ta O O Ta O Ta O O O O O O Ta O Ta O O Ta O Ta O O O Se Nb Se Se Nb Se Se Nb Se Se Nb Se Se Nb Se Se Nb Se Se Nb Se Se Nb Se Se Nb Se Se Nb Se Se Nb Se Se Nb Se Se Nb Se Se Nb Se Se Nb Se Se Nb Se Se Nb Se Se Nb Se Se Nb Se Se Nb Se", "substrate_atoms": 168, "positions_from_the_learned_potential_A": [[-0.03, 6.26, 6.75], [2.84, 6.93, 6.89], [1.91, 4.12, 7.36], [0.03, 4.46, 7.56], [4.9, 4.38, 7.52], [0.15, 0.58, 7.7], [-0.09, 2.36, 7.18], [3.64, 2.03, 8.2], [3.43, 3.82, 8.54], [5.51, 0.1, 8.64], [3.55, 0.09, 8.53], [1.54, 0.64, 8.92], [0.15, 4.94, 9.27], [2.74, 5.66, 9.45], [1.96, 3.2, 10.09], [4.52, 3.85, 10.24], [3.56, 0.96, 10.71], [1.61, 1.49, 10.97], [6.51, 1.55, 10.93], [1.42, 5.09, 10.94], [1.0, 6.84, 11.29], [4.97, 6.3, 11.52], [5.09, 0.75, 11.93], [-0.04, 4.29, 11.91], [4.9, 4.38, 11.95], [2.85, 4.94, 12.25], [1.89, 2.04, 12.67], [4.46, 2.63, 12.8], [3.68, 0.18, 13.43], [6.25, 0.76, 13.56], [4.85, 5.19, 13.98], [2.82, 5.73, 14.24], [0.91, 5.82, 14.25], [3.06, 2.04, 14.27], [2.72, 3.8, 14.69], [-0.15, 3.23, 14.84], [6.36, 4.99, 15.26], [1.66, 1.21, 15.28], [6.59, 1.3, 15.29], [4.56, 1.84, 15.55], [3.17, 6.27, 15.97], [5.74, 6.85, 16.1], [4.96, 4.4, 16.73], [0.68, 4.99, 16.86], [6.56, 2.09, 17.28], [4.53, 2.63, 17.54], [2.62, 2.73, 17.55], [4.33, 6.26, 17.57], [4.43, 0.71, 17.99], [1.56, 0.13, 18.14], [1.23, 1.89, 18.56], [2.94, 5.43, 18.58], [1.03, 5.53, 18.59], [5.84, 6.07, 18.85], [4.88, 3.17, 19.27], [0.61, 3.76, 19.4], [6.67, 1.3, 20.03], [2.4, 1.89, 20.16], [1.0, 6.32, 20.58], [5.79, 6.87, 20.87], [3.89, 6.95, 20.92], [6.03, 3.18, 20.89], [5.72, 4.95, 21.31], [2.84, 4.42, 21.56], [2.43, 6.17, 21.9], [4.61, 2.39, 21.89], [2.68, 2.44, 21.86], [0.71, 2.98, 22.13], [6.61, 0.09, 22.58], [2.32, 0.73, 22.72], [1.09, 5.58, 23.39], [3.69, 6.35, 23.56], [2.72, 3.27, 23.93], [0.69, 3.82, 24.28], [5.57, 3.85, 24.17], [0.87, 0.11, 24.26], [0.61, 1.89, 24.64], [4.45, 1.52, 25.53], [4.12, 3.32, 25.14], [5.79, 6.82, 25.31], [3.8, 6.82, 25.29], [1.91, 7.13, 25.47], [0.9, 4.28, 25.94], [3.78, 4.99, 26.01], [-0.46, 13.58, 6.75], [2.41, 14.25, 6.89], [1.47, 11.44, 7.36], [-0.4, 11.78, 7.56], [4.47, 11.7, 7.52], [-0.29, 7.9, 7.7], [-0.52, 9.68, 7.18], [3.2, 9.35, 8.2], [2.99, 11.14, 8.54], [5.08, 7.42, 8.64], [3.11, 7.42, 8.53], [1.11, 7.96, 8.92], [-0.29, 12.26, 9.27], [2.31, 12.98, 9.45], [1.52, 10.52, 10.09], [4.08, 11.17, 10.24], [3.13, 8.28, 10.71], [1.17, 8.81, 10.97], [6.08, 8.87, 10.93], [0.98, 12.41, 10.94], [0.57, 14.16, 11.29], [4.54, 13.62, 11.52], [4.66, 8.07, 11.93], [-0.47, 11.61, 11.91], [4.47, 11.7, 11.95], [2.42, 12.26, 12.25], [1.46, 9.36, 12.67], [4.03, 9.95, 12.8], [3.25, 7.5, 13.43], [5.82, 8.08, 13.56], [4.42, 12.51, 13.98], [2.39, 13.05, 14.24], [0.48, 13.15, 14.25], [2.62, 9.36, 14.27], [2.29, 11.12, 14.69], [-0.58, 10.55, 14.84], [5.93, 12.31, 15.26], [1.23, 8.53, 15.28], [6.16, 8.62, 15.29], [4.13, 9.16, 15.55], [2.73, 13.59, 15.97], [5.3, 14.17, 16.1], [4.52, 11.72, 16.73], [0.25, 12.31, 16.86], [6.13, 9.41, 17.28], [4.1, 9.95, 17.54], [2.19, 10.05, 17.55], [3.9, 13.58, 17.57], [4.0, 8.03, 17.99], [1.13, 7.45, 18.14], [0.8, 9.21, 18.56], [2.5, 12.75, 18.58], [0.59, 12.85, 18.59], [5.41, 13.39, 18.85], [4.44, 10.49, 19.27], [0.17, 11.08, 19.4], [6.23, 8.62, 20.03], [1.96, 9.21, 20.16], [0.57, 13.64, 20.58], [5.37, 14.19, 20.87], [3.47, 14.29, 20.91], [5.59, 10.5, 20.89], [5.28, 12.27, 21.3], [2.42, 11.73, 21.53], [2.03, 13.49, 21.89], [4.18, 9.7, 21.89], [2.24, 9.76, 21.86], [0.28, 10.3, 22.12], [6.16, 7.41, 22.59], [1.87, 8.05, 22.73], [0.69, 12.91, 23.36], [3.27, 13.64, 23.55], [2.29, 10.61, 23.9], [0.3, 11.16, 24.27], [5.19, 11.18, 24.06], [0.39, 7.44, 24.29], [0.18, 9.23, 24.66], [3.98, 8.87, 25.5], [3.75, 10.66, 25.04], [5.4, 14.11, 25.27], [3.41, 14.12, 25.29], [1.53, 14.46, 25.43], [0.46, 11.7, 25.91], [3.42, 12.25, 25.98], [6.52, 0.29, 38.05], [5.52, 12.98, 36.36], [6.52, 0.3, 34.69], [3.86, 13.93, 31.59], [5.55, 12.95, 29.91], [3.85, 14.03, 28.28], [1.56, 3.22, 38.05], [1.42, 1.27, 36.36], [1.56, 3.22, 34.69], [6.65, 2.16, 31.74], [1.47, 1.26, 29.98], [6.65, 2.3, 28.35], [3.1, 0.29, 38.05], [2.1, 12.98, 36.36], [3.1, 0.3, 34.69], [0.44, 13.91, 31.63], [2.09, 12.94, 29.93], [0.44, 13.96, 28.28], [4.98, 3.22, 38.05], [4.84, 1.27, 36.36], [4.98, 3.22, 34.69], [3.21, 2.19, 31.71], [4.9, 1.32, 30.0], [3.22, 2.34, 28.33], [0.02, 6.15, 38.05], [-0.12, 4.19, 36.36], [0.02, 6.15, 34.69], [5.14, 5.16, 31.84], [-0.01, 4.17, 30.17], [5.19, 5.17, 28.52], [1.9, 9.08, 38.05], [1.76, 7.12, 36.36], [1.9, 9.08, 34.69], [0.15, 8.15, 31.8], [1.82, 7.12, 30.15], [0.15, 8.04, 28.41], [3.44, 6.15, 38.05], [3.3, 4.19, 36.36], [3.44, 6.15, 34.69], [1.72, 5.17, 31.84], [3.4, 4.21, 30.14], [1.71, 5.17, 28.51], [5.32, 9.08, 38.05], [5.18, 7.12, 36.36], [5.32, 9.08, 34.69], [3.57, 8.13, 31.78], [5.28, 7.12, 30.16], [3.57, 7.98, 28.42], [0.35, 12.0, 38.05], [0.22, 10.05, 36.36], [0.36, 12.01, 34.69], [5.41, 11.05, 31.67], [0.25, 10.05, 30.01], [5.4, 10.97, 28.28], [3.77, 12.0, 38.05], [3.64, 10.05, 36.36], [3.78, 12.01, 34.69], [2.0, 11.03, 31.68], [3.69, 10.03, 30.01], [1.99, 10.95, 28.33]], "relaxed_positions_A": [[-0.03, 6.26, 6.75], [2.84, 6.93, 6.89], [1.91, 4.12, 7.36], [0.03, 4.46, 7.56], [4.9, 4.38, 7.52], [0.15, 0.58, 7.7], [-0.09, 2.36, 7.18], [3.64, 2.03, 8.2], [3.43, 3.82, 8.54], [5.51, 0.1, 8.64], [3.55, 0.09, 8.53], [1.54, 0.64, 8.92], [0.15, 4.94, 9.27], [2.74, 5.66, 9.45], [1.96, 3.2, 10.09], [4.52, 3.85, 10.24], [3.56, 0.96, 10.71], [1.61, 1.49, 10.97], [6.51, 1.55, 10.93], [1.42, 5.09, 10.94], [1.0, 6.84, 11.29], [4.97, 6.3, 11.52], [5.09, 0.75, 11.93], [-0.04, 4.29, 11.91], [4.9, 4.38, 11.95], [2.85, 4.94, 12.25], [1.89, 2.04, 12.67], [4.46, 2.63, 12.8], [3.68, 0.18, 13.43], [6.25, 0.76, 13.56], [4.85, 5.19, 13.98], [2.82, 5.73, 14.24], [0.91, 5.82, 14.25], [3.06, 2.04, 14.27], [2.72, 3.8, 14.69], [-0.15, 3.23, 14.84], [6.36, 4.99, 15.26], [1.66, 1.21, 15.28], [6.59, 1.3, 15.29], [4.56, 1.84, 15.55], [3.17, 6.27, 15.97], [5.74, 6.85, 16.1], [4.96, 4.4, 16.73], [0.68, 4.99, 16.86], [6.56, 2.09, 17.28], [4.53, 2.63, 17.54], [2.62, 2.73, 17.55], [4.33, 6.26, 17.57], [4.43, 0.71, 17.99], [1.56, 0.13, 18.14], [1.23, 1.89, 18.56], [2.94, 5.43, 18.58], [1.03, 5.53, 18.59], [5.84, 6.07, 18.85], [4.88, 3.17, 19.27], [0.61, 3.76, 19.4], [6.67, 1.3, 20.03], [2.4, 1.89, 20.16], [1.0, 6.32, 20.58], [5.78, 6.87, 20.87], [3.88, 6.96, 20.91], [6.03, 3.17, 20.89], [5.71, 4.95, 21.3], [2.85, 4.42, 21.55], [2.43, 6.17, 21.89], [4.62, 2.37, 21.9], [2.68, 2.44, 21.86], [0.71, 2.97, 22.12], [6.61, 0.07, 22.59], [2.32, 0.73, 22.72], [1.1, 5.58, 23.38], [3.7, 6.34, 23.54], [2.72, 3.27, 23.9], [0.68, 3.81, 24.27], [5.56, 3.85, 24.12], [0.88, 0.09, 24.27], [0.62, 1.88, 24.62], [4.44, 1.53, 25.52], [4.12, 3.33, 25.11], [5.8, 6.81, 25.31], [3.81, 6.81, 25.27], [1.92, 7.12, 25.46], [0.88, 4.28, 25.93], [3.8, 4.98, 26.01], [-0.46, 13.58, 6.75], [2.41, 14.25, 6.89], [1.47, 11.44, 7.36], [-0.4, 11.78, 7.56], [4.47, 11.7, 7.52], [-0.29, 7.9, 7.7], [-0.52, 9.68, 7.18], [3.2, 9.35, 8.2], [2.99, 11.14, 8.54], [5.08, 7.42, 8.64], [3.11, 7.42, 8.53], [1.11, 7.96, 8.92], [-0.29, 12.26, 9.27], [2.31, 12.98, 9.45], [1.52, 10.52, 10.09], [4.08, 11.17, 10.24], [3.13, 8.28, 10.71], [1.17, 8.81, 10.97], [6.08, 8.87, 10.93], [0.98, 12.41, 10.94], [0.57, 14.16, 11.29], [4.54, 13.62, 11.52], [4.66, 8.07, 11.93], [-0.47, 11.61, 11.91], [4.47, 11.7, 11.95], [2.42, 12.26, 12.25], [1.46, 9.36, 12.67], [4.03, 9.95, 12.8], [3.25, 7.5, 13.43], [5.82, 8.08, 13.56], [4.42, 12.51, 13.98], [2.39, 13.05, 14.24], [0.48, 13.15, 14.25], [2.62, 9.36, 14.27], [2.29, 11.12, 14.69], [-0.58, 10.55, 14.84], [5.93, 12.31, 15.26], [1.23, 8.53, 15.28], [6.16, 8.62, 15.29], [4.13, 9.16, 15.55], [2.73, 13.59, 15.97], [5.3, 14.17, 16.1], [4.52, 11.72, 16.73], [0.25, 12.31, 16.86], [6.13, 9.41, 17.28], [4.1, 9.95, 17.54], [2.19, 10.05, 17.55], [3.9, 13.58, 17.57], [4.0, 8.03, 17.99], [1.13, 7.45, 18.14], [0.8, 9.21, 18.56], [2.5, 12.75, 18.58], [0.59, 12.85, 18.59], [5.41, 13.39, 18.85], [4.44, 10.49, 19.27], [0.17, 11.08, 19.4], [6.23, 8.62, 20.03], [1.96, 9.21, 20.16], [0.57, 13.64, 20.58], [5.36, 14.19, 20.87], [3.46, 14.29, 20.9], [5.6, 10.49, 20.89], [5.28, 12.26, 21.29], [2.42, 11.73, 21.53], [2.03, 13.49, 21.89], [4.18, 9.68, 21.9], [2.25, 9.76, 21.86], [0.28, 10.29, 22.11], [6.16, 7.39, 22.6], [1.87, 8.05, 22.73], [0.69, 12.9, 23.37], [3.28, 13.64, 23.55], [2.29, 10.61, 23.89], [0.29, 11.15, 24.26], [5.18, 11.18, 24.04], [0.41, 7.42, 24.29], [0.19, 9.22, 24.65], [3.98, 8.87, 25.5], [3.75, 10.67, 25.04], [5.41, 14.11, 25.29], [3.42, 14.12, 25.29], [1.53, 14.45, 25.45], [0.45, 11.68, 25.91], [3.43, 12.26, 25.99], [6.43, 0.27, 38.2], [5.43, 12.96, 36.51], [6.44, 0.27, 34.84], [3.88, 13.93, 31.61], [5.62, 12.9, 29.98], [3.87, 14.02, 28.39], [1.47, 3.2, 38.2], [1.34, 1.24, 36.51], [1.47, 3.2, 34.84], [6.67, 2.18, 31.84], [1.46, 1.28, 30.06], [6.67, 2.31, 28.37], [3.01, 0.27, 38.2], [2.01, 12.96, 36.51], [3.02, 0.27, 34.84], [0.46, 13.93, 31.7], [2.06, 12.89, 29.99], [0.46, 13.98, 28.33], [4.89, 3.2, 38.2], [4.76, 1.24, 36.51], [4.89, 3.2, 34.84], [3.22, 2.19, 31.78], [4.95, 1.36, 30.07], [3.23, 2.33, 28.41], [-0.07, 6.13, 38.2], [-0.21, 4.17, 36.51], [-0.07, 6.13, 34.84], [5.15, 5.19, 31.89], [-0.04, 4.13, 30.21], [5.18, 5.2, 28.57], [1.81, 9.06, 38.2], [1.67, 7.1, 36.51], [1.81, 9.06, 34.84], [0.16, 8.16, 31.86], [1.85, 7.21, 30.21], [0.16, 8.06, 28.48], [3.35, 6.13, 38.2], [3.22, 4.17, 36.51], [3.35, 6.13, 34.84], [1.71, 5.19, 31.86], [3.44, 4.2, 30.21], [1.72, 5.2, 28.6], [5.23, 9.06, 38.2], [5.09, 7.1, 36.51], [5.23, 9.06, 34.84], [3.59, 8.14, 31.89], [5.25, 7.18, 30.22], [3.58, 8.02, 28.45], [0.27, 11.98, 38.2], [0.13, 10.03, 36.51], [0.27, 11.99, 34.84], [5.42, 11.05, 31.75], [0.31, 10.09, 30.1], [5.41, 10.95, 28.35], [3.69, 11.98, 38.2], [3.55, 10.03, 36.51], [3.69, 11.99, 34.84], [2.02, 11.04, 31.77], [3.68, 10.0, 30.1], [2.01, 10.93, 28.36]], "largest_force_eV_per_A": 0.068}, "run_times": ["structure search with the learned potential PET-MAD and D3 (228 atoms): 551 s on 16 vCPUs (AMD EPYC).", "r²SCAN+rVV10 potentials and edges of a bulk crystal in our DFT code (14 atoms): 9 s on 16 vCPUs (Intel Xeon).", "HSE06 band edges of a bulk crystal in our DFT code (14 atoms): 10 s on 16 vCPUs (AMD EPYC).", "r²SCAN+rVV10 relaxation of a slab in our DFT code, 3 runs (60 to 228 atoms): 63 to 1,365 s each on 16 vCPUs (Intel Xeon).", "r²SCAN+rVV10 single point of a slab in our DFT code (228 atoms): 272 s on 60 vCPUs (AMD EPYC).", "r²SCAN+rVV10 single point of a slab in our DFT code, 2 runs (60 to 168 atoms): 96 to 213 s each on 16 vCPUs (Intel Xeon)."]}